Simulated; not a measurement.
{"formula": "Cd(NH3)2I2", "space_group": "C2/m", "property": "Bader charges", "method": {"name": "r²SCAN+rVV10, with Bader's analysis of the density", "program": "our DFT code", "known_error": "In our tests on over 100 crystals, our DFT code's and VASP's mean charges of an element differed by 0.01 e in the median, and by about 0.3 e at most, in perchlorates, where our DFT code's match a calculation with all the electrons."}, "notes": ["A Bader charge is not an oxidation state: in a salt it's usually smaller, and in an alloy it also counts how the atoms share the space.", "Our own script averages the atoms' charges, and gives any maximum of the density on a bond between two like atoms of a non-metal or metalloid to those atoms.", "The values leave out spin–orbit coupling.", "The remaining notes are on the crystal's structure and ground state.", "The gap in r²SCAN+rVV10 is typically 20 to 30% too narrow, by our tests.", "With spin–orbit coupling a gap in r²SCAN+rVV10 is usually too narrow, so it needn't be nearer the real one than the gap without."], "structure": {"cell": {"a": 8.995, "b": 8.823, "c": 4.369, "beta": 90.46}, "sites": [["Cd", "2a", 0, 0, 0], ["N", "4i", 0.2521, 0, 0.0043], ["H", "4i", 0.2962, 0, 0.7906], ["H", "8j", 0.2059, 0.4075, 0.8849], ["I", "4h", 0, 0.2426, 0.5]], "relaxed_in": "r²SCAN+rVV10", "starting_structure": "a guess, made by putting other elements into another crystal's structure, and relaxing or resizing it with learned potentials"}, "values": {"mean_charges_e": {"Cd": 1.07, "N": -1.16, "H": 0.42, "I": -0.62}, "mean_basin_volumes_Å3": {"Cd": 17.5, "N": 16.5, "H": 4.2, "I": 48.9}}, "ground_state": {"method": "r²SCAN+rVV10", "program": "our DFT code", "energy_above_hull_meV_per_atom": 0, "magnetic_order": "none"}, "run_times": {"this_property": ["Our DFT code, r²SCAN+rVV10 single point with Bader charges (11 atoms, 216 k-points): 5 s on 16 vCPUs (AMD EPYC)."]}}